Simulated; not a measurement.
{"property": "how strain changes a point defect's energies", "host": "bixbyite In2O3", "formula": "In2O3", "defect": "Ti on a site of In paired with an interstitial O", "symbol": "Ti_In–O_i", "method": "Plane-wave PAW DFT, in a supercell of 160 sites with one k-point away from Γ, Gaussian smearing of 0.01 eV and no symmetry, at 0 K and without vibrations, dispersion or spin–orbit coupling. Each charge starts from its own lowest site, structure and spin, which a search of many sites, rebonded shapes and random moves had found in r²SCAN and HSE06, without strain and with an older build. HSE06 relaxed the atoms to 0.005 eV/Å without strain, and to 0.01 at each strain of the series. DD-r²SCAN and r²SCAN each moved the atoms again, without strain. Each method has its own lattice and elastic constants, and its cutoff's middle is 510 eV in HSE06, 570 eV in DD-r²SCAN and 570 eV in r²SCAN. DD-r²SCAN is a dielectric-dependent global hybrid on r²SCAN, whose 23.2% of exact exchange is the inverse of r²SCAN's optical permittivity. Each relaxed cell was searched for lower electronic states, with an open shell's net spin held. A strained one starts from the unstrained structure and magnetic order, so another form may come lower under strain. Dipoles come from the stress less the perfect supercell's, averaged over the defect's own symmetry. Charged formation energies have Kumagai and Oba's correction, with r²SCAN's static permittivity and its slope in the strain. Their dipoles take the band edge's own slope, in place of the program's estimated offset.", "known_error": "Against measurements, and as a share of their mean size, HSE06 missed the volumes of 12 dopants in Si, Ge, GaAs and diamond by 20% on average, the pressure shifts of 16 levels in Si, Ge, GaAs and InP by 19%, and the traceless dipoles of 6 defects in Si and diamond by 26%, with every clear sign right. Most of those levels' shifts are largely the band's own. No other host was checked, and so no oxide or nitride.", "definitions": "Strain and stress are positive in tension. The conventional cell's a lies along x and its b in the plane of x and y, and tensors are listed as xx, yy, zz, yz, xz and xy. The elastic dipole is minus the formation energy's slope in the strain, with the atoms' chemical potentials fixed. The relaxation volume is that energy's slope in the pressure, where 1 Å³ is 6.24 meV/GPa. It's the crystal's change of volume at a fixed number of sites. An atom's listed neighbours are only its nearest, and may leave out bonds that are over about a tenth longer. A charged defect's values depend on where its electrons go, and have the Fermi level tied to the valence band's top unless they name the conduction band. Where a strain splits either edge, dipoles and slopes take its mean, while the series takes the highest valence state and the lowest conduction one. Under biaxial strain the crystal is a film on the named plane with a free face, and under uniaxial stress a bar along the named direction with free sides, both by linear elasticity. Slopes are for the printed orientation under each equivalent plane or direction. The series takes at each sign the one that lowers the energy most, as if the defect could turn. Each charge is oriented and turned by itself, so the difference of two charges' printed slopes needn't be a level's. The values hold only for the printed form and its copies under the host's symmetry. Any form on an unlike site or along an unlike bond wasn't strained, though it can lie close in energy and have slopes of the other sign.", "notes": ["All the methods share a supercell and k-point that needn't have the host's symmetry. Where an unpaired electron has nearly equal orbitals to choose from, that can pick one or turn the dipole."], "host_crystal": {"space_group": "Ia-3", "a_b_c_Å": {"HSE06": [10.139, 10.139, 10.139], "DD-r²SCAN": [10.079, 10.079, 10.079], "r²SCAN": [10.157, 10.157, 10.157]}, "volume_per_atom_Å3": {"HSE06": 13.03, "DD-r²SCAN": 12.8, "r²SCAN": 13.1}, "bulk_modulus_GPa": {"HSE06": 171, "DD-r²SCAN": 186, "r²SCAN": 169}, "elastic_constants_in_HSE06_GPa": {"C11": 260, "C12": 127, "C44": 67}, "band_gap_eV": {"HSE06": 2.64, "DD-r²SCAN": 3.67, "r²SCAN": 1.67}, "gap_under_pressure_meV_per_GPa": {"HSE06": 37.1, "DD-r²SCAN": 35.6, "r²SCAN": 33.7}, "dipole_to_add_per_unit_charge_for_the_conduction_band_in_HSE06_eV": [6.3, 6.3, 6.3, 0.0, 0.0, 0.0]}, "states": [{"charge": 2, "net_spin_μB": 1, "structure_in_HSE06": {"point_group_within_0.04_Å": "1", "in_words": "One Ti has 7 O at 1.91 to 2.12 Å, and lies 0.27 Å from a site of In, which in the perfect crystal has 6 neighbours at a mean 2.19 Å. One O lies between the sites, with 1 O at 1.30 Å, 1 Ti at 2.12 Å and 1 In at 2.27 Å. One O has 1 O at 1.30 Å and 1 Ti at 2.08 Å, and lies 0.66 Å from a site of O, which in the perfect crystal has 4 neighbours at a mean 2.18 Å. The host's other largest moves are In by 0.33 Å. The largest moments, in μB, are 0.50 on O and 0.40 on O.", "nearest_atoms_Å": ["O 0.21 -0.73 0.56", "O -0.76 0.14 0.49", "Ti 0.55 0.59 -1.06", "O 1.44 1.39 0.44", "O 1.54 1.82 -2.14", "O 1.89 -0.73 -1.64", "O -1.01 1.75 -1.63", "O -0.72 -0.86 -1.93", "In 0.14 -2.29 2.20"]}, "Bader_charges_and_volumes_in_HSE06": "Ti +2.39 e and 7.0 Å³; O -0.34 e and 10.1 Å³; O -0.41 e and 10.1 Å³; the perfect host's In +1.97 e and 12.1 Å³; the perfect host's O -1.32 e and 13.6 Å³", "elastic_dipole_eV": {"HSE06": [2.8, 2.8, 5.1, -1.7, -1.9, 0.1], "DD-r²SCAN": [2.9, 2.9, 5.2, -1.9, -2.1, 0.2], "r²SCAN": [2.6, 2.0, 4.9, -1.6, -1.8, 0.0]}, "relaxation_volume_Å3": {"HSE06": 3.3, "DD-r²SCAN": 3.1, "r²SCAN": 3.0}, "relaxation_volume_with_the_Fermi_level_at_the_conduction_band_Å3": {"HSE06": 15.2, "DD-r²SCAN": 14.5, "r²SCAN": 13.8}, "slopes_of_the_formation_energy": {"meV_per_%_of_biaxial_strain": {"(0 0 1)": {"HSE06": -6, "DD-r²SCAN": -5, "r²SCAN": 3}, "(0 1 0)": {"HSE06": -51, "DD-r²SCAN": -51, "r²SCAN": -55}, "(1 0 0)": {"HSE06": -52, "DD-r²SCAN": -51, "r²SCAN": -43}}, "meV_per_%_of_strain_under_uniaxial_stress": {"[1 1 0]": {"HSE06": -4, "DD-r²SCAN": -4, "r²SCAN": 2}, "[1 -1 0]": {"HSE06": 0, "DD-r²SCAN": 1, "r²SCAN": 0}, "[1 0 -1]": {"HSE06": -42, "DD-r²SCAN": -45, "r²SCAN": -42}, "[1 0 1]": {"HSE06": 7, "DD-r²SCAN": 9, "r²SCAN": 5}, "[0 1 -1]": {"HSE06": -40, "DD-r²SCAN": -42, "r²SCAN": -36}, "[0 1 1]": {"HSE06": 4, "DD-r²SCAN": 7, "r²SCAN": 7}}}}, {"charge": 1, "net_spin_μB": 0, "structure_in_HSE06": {"point_group_within_0.1_Å": "1", "in_words": "One Ti has 7 O at 1.96 to 2.14 Å, and lies on a site of In, which in the perfect crystal has 6 neighbours at a mean 2.19 Å. One O lies between the sites, with 1 O at 1.43 Å, 1 Ti at 1.96 Å and 1 In at 2.18 Å. One O has 1 O at 1.43 Å, 1 Ti at 2.00 Å and 1 In at 2.22 Å, and lies 0.59 Å from a site of O, which in the perfect crystal has 4 neighbours at a mean 2.18 Å.", "nearest_atoms_Å": ["O 0.31 -0.72 0.49", "O -0.85 0.10 0.42", "Ti 0.54 0.62 -0.92", "O 1.48 1.53 0.54", "O 1.96 -0.64 -1.59", "O 1.59 1.91 -2.05", "O -0.97 1.86 -1.57", "O -0.67 -0.76 -2.01", "In 0.19 -2.11 2.17", "In -2.19 0.60 2.12"]}, "Bader_charges_and_volumes_in_HSE06": "Ti +2.41 e and 7.0 Å³; O -0.65 e and 10.7 Å³; O -0.70 e and 10.4 Å³", "elastic_dipole_eV": {"HSE06": [-1.6, -0.8, 0.9, -1.1, -1.5, -0.6], "DD-r²SCAN": [-1.7, -0.7, 1.0, -1.3, -1.7, -0.6], "r²SCAN": [-1.4, -0.6, 1.2, -1.2, -1.6, -0.3]}, "relaxation_volume_Å3": {"HSE06": -0.5, "DD-r²SCAN": -0.4, "r²SCAN": -0.3}, "relaxation_volume_with_the_Fermi_level_at_the_conduction_band_Å3": {"HSE06": 5.4, "DD-r²SCAN": 5.3, "r²SCAN": 5.1}, "slopes_of_the_formation_energy": {"meV_per_%_of_biaxial_strain": {"(0 0 1)": {"HSE06": 33, "DD-r²SCAN": 34, "r²SCAN": 33}, "(0 1 0)": {"HSE06": 0, "DD-r²SCAN": -1, "r²SCAN": -4}, "(1 0 0)": {"HSE06": -16, "DD-r²SCAN": -20, "r²SCAN": -20}}, "meV_per_%_of_strain_under_uniaxial_stress": {"[1 1 0]": {"HSE06": 19, "DD-r²SCAN": 19, "r²SCAN": 16}, "[1 -1 0]": {"HSE06": 4, "DD-r²SCAN": 4, "r²SCAN": 7}, "[1 0 -1], [0 1 -1]": {"HSE06": -20, "DD-r²SCAN": -24, "r²SCAN": -23}, "[1 0 1]": {"HSE06": 20, "DD-r²SCAN": 22, "r²SCAN": 20}, "[0 1 1]": {"HSE06": 9, "DD-r²SCAN": 11, "r²SCAN": 9}}}}, {"charge": -1, "net_spin_μB": 0, "structure_in_HSE06": {"point_group_within_0.1_Å": "1", "in_words": "One Ti has 6 O at 1.77 to 2.30 Å, and lies 0.40 Å from a site of In, which in the perfect crystal has 6 neighbours at a mean 2.19 Å. One O has 1 Ti at 1.87 Å and 2 In at 2.08 to 2.17 Å, and lies 0.65 Å from a site of O, which in the perfect crystal has 4 neighbours at a mean 2.18 Å. One O lies between the sites, with 1 Ti at 1.77 Å and 2 In at 2.14 to 2.22 Å. The host's other largest moves are O by 0.31 Å.", "nearest_atoms_Å": ["Ti 0.32 0.50 -0.67", "O -1.24 0.31 0.32", "O 0.92 -0.82 0.35", "O 1.21 1.76 0.59", "In -2.41 0.85 1.96", "In -0.06 -1.80 1.98", "O -0.90 -0.56 -2.07", "O 1.82 -0.53 -1.85", "In -2.35 -1.33 -0.56", "In 2.58 -2.04 -0.48", "O 1.29 2.08 -2.04", "O 1.36 -3.13 1.15"]}, "Bader_charges_and_volumes_in_HSE06": "Ti +2.38 e and 7.4 Å³; O -1.26 e and 12.7 Å³; O -1.18 e and 11.4 Å³", "elastic_dipole_eV": {"HSE06": [2.3, 4.4, 4.1, -2.2, -0.2, -4.4], "DD-r²SCAN": [2.2, 4.2, 4.0, -2.2, -0.6, -4.4], "r²SCAN": [1.6, 3.6, 3.3, -2.0, -0.4, -3.9]}, "relaxation_volume_Å3": {"HSE06": 3.4, "DD-r²SCAN": 3.0, "r²SCAN": 2.7}, "relaxation_volume_with_the_Fermi_level_at_the_conduction_band_Å3": {"HSE06": -2.5, "DD-r²SCAN": -2.7, "r²SCAN": -2.7}, "slopes_of_the_formation_energy": {"meV_per_%_of_biaxial_strain": {"(0 0 1)": {"HSE06": -27, "DD-r²SCAN": -23, "r²SCAN": -19}, "(0 1 0)": {"HSE06": -21, "DD-r²SCAN": -20, "r²SCAN": -14}, "(1 0 0)": {"HSE06": -63, "DD-r²SCAN": -59, "r²SCAN": -53}}, "meV_per_%_of_strain_under_uniaxial_stress": {"[1 1 0]": {"HSE06": 49, "DD-r²SCAN": 49, "r²SCAN": 45}, "[1 -1 0]": {"HSE06": -67, "DD-r²SCAN": -66, "r²SCAN": -58}, "[1 0 -1]": {"HSE06": -9, "DD-r²SCAN": -14, "r²SCAN": -11}, "[1 0 1]": {"HSE06": -5, "DD-r²SCAN": 1, "r²SCAN": 1}, "[0 1 -1]": {"HSE06": -51, "DD-r²SCAN": -49, "r²SCAN": -44}, "[0 1 1]": {"HSE06": 8, "DD-r²SCAN": 8, "r²SCAN": 8}}}}], "levels": [{"transition": "(+2/+1)", "notes": ["In r²SCAN it lies outside the gap."], "above_the_valence_band_eV": {"HSE06": 0.49, "DD-r²SCAN": 0.85, "r²SCAN": -0.19}, "growth_of_its_distance_from_the_valence_band_meV_per_GPa": {"HSE06": -24, "DD-r²SCAN": -22, "r²SCAN": -20}, "growth_of_its_distance_from_the_conduction_band_meV_per_GPa": {"HSE06": 61, "DD-r²SCAN": 58, "r²SCAN": 54}}, {"transition": "(+1/-1)", "above_the_valence_band_eV": {"HSE06": 2.19, "DD-r²SCAN": 2.62, "r²SCAN": 1.39}, "growth_of_its_distance_from_the_valence_band_meV_per_GPa": {"HSE06": 12, "DD-r²SCAN": 11, "r²SCAN": 9}, "growth_of_its_distance_from_the_conduction_band_meV_per_GPa": {"HSE06": 25, "DD-r²SCAN": 25, "r²SCAN": 24}}], "agreement_of_the_methods": "Each of the defect's volumes and slopes has 3 methods. Of the 28 that aren't close to zero, they agree on every sign, and their range is a median 14% of the largest size. They agree on the order of the charges' volumes.", "series_in_HSE06": {"hydrostatic_pressure": {"volume_change_%": [-1.5, 0.0, 1.5], "pressure_GPa": [2.66, 0.0, -2.47], "band_gap_eV": [2.734, 2.637, 2.543], "charge_+2": {"change_in_formation_energy_meV": [52, 0, -54], "the_same_at_the_conduction_band_meV": [245, 0, -243], "mean_distance_from_Ti_to_its_7_nearest_O_Å": [2.014, 2.022, 2.029], "mean_distance_from_O_to_its_1_nearest_O_Å": [1.296, 1.296, 1.296]}, "charge_+1": {"change_in_formation_energy_meV": [-8, 0, 8], "the_same_at_the_conduction_band_meV": [88, 0, -86], "mean_distance_from_Ti_to_its_7_nearest_O_Å": [2.013, 2.021, 2.029], "mean_distance_from_O_to_its_1_nearest_O_Å": [1.427, 1.428, 1.429]}, "charge_-1": {"change_in_formation_energy_meV": [52, 0, -59], "mean_distance_from_Ti_to_its_2_nearest_O_Å": [1.824, 1.818, 1.814], "mean_distance_from_O_to_its_1_nearest_Ti_Å": [1.825, 1.818, 1.813]}, "(+2/+1)_above_the_valence_band_eV": [0.43, 0.49, 0.552], "(+1/-1)_above_the_valence_band_eV": [2.224, 2.194, 2.161]}, "biaxial_strain_on_(0 0 1)_unless_another_is_named": {"strain_%": [-2.0, -1.0, 0.0, 1.0, 2.0], "stress_GPa": [-5.54, -2.7, 0.0, 2.56, 4.99], "volume_change_per_unit_strain": 1.02, "band_gap_eV": [2.72, 2.685, 2.637, 2.558, 2.467], "rise_of_the_valence_top_beyond_its_mean_slope_meV": [38, 15, 0, 13, 33], "charge_+2": {"plane": ["(0 0 1)", "(0 0 1)", null, "(1 0 0)", "(1 0 0)"], "change_in_formation_energy_meV": [73, 33, 0, -31, -53], "the_same_at_the_conduction_band_meV": [238, 128, 0, -190, -394], "mean_distance_from_Ti_to_its_7_nearest_O_Å": [2.012, 2.017, 2.022, 2.028, 2.034], "mean_distance_from_O_to_its_1_nearest_O_Å": [1.299, 1.297, 1.296, 1.296, 1.297]}, "charge_+1": {"plane": ["(0 0 1)", "(0 0 1)", null, "(1 0 0)", "(1 0 0)"], "change_in_formation_energy_meV": [-28, -18, 0, -3, 3], "the_same_at_the_conduction_band_meV": [54, 29, 0, -82, -167], "mean_distance_from_Ti_to_its_7_nearest_O_Å": [2.01, 2.016, 2.021, 2.027, 2.032], "mean_distance_from_O_to_its_1_nearest_O_Å": [1.43, 1.429, 1.428, 1.43, 1.432]}, "charge_-1": {"plane": ["(0 1 0)", "(0 1 0)", null, "(1 0 0)", "(1 0 0)"], "change_in_formation_energy_meV": [17, 9, 0, -76, -158], "mean_distance_from_Ti_to_its_2_nearest_O_Å": [1.82, 1.82, 1.818, 1.811, 1.805], "mean_distance_from_O_to_its_1_nearest_Ti_Å": [1.82, 1.82, 1.818, 1.811, 1.804]}, "(+2/+1)_above_the_valence_band_eV": [0.389, 0.439, 0.49, 0.518, 0.546], "(+1/-1)_above_the_valence_band_eV": [2.217, 2.208, 2.194, 2.158, 2.114]}, "uniaxial_stress_along_[1 1 0]_unless_another_is_named": {"strain_%": [-1.0, 0.0, 1.0], "stress_GPa": [-1.81, 0.0, 1.74], "volume_change_per_unit_strain": 0.35, "band_gap_eV": [2.654, 2.637, 2.612], "rise_of_the_valence_top_beyond_its_mean_slope_meV": [5, 0, 3], "charge_+2": {"direction": ["[1 0 1]", null, "[1 0 -1]"], "change_in_formation_energy_meV": [2, 0, -35], "the_same_at_the_conduction_band_meV": [35, 0, -86], "mean_distance_from_Ti_to_its_7_nearest_O_Å": [2.02, 2.022, 2.024], "mean_distance_from_O_to_its_1_nearest_O_Å": [1.296, 1.296, 1.297]}, "charge_+1": {"direction": ["[1 0 1]", null, "[1 0 -1]"], "change_in_formation_energy_meV": [-15, 0, -15], "the_same_at_the_conduction_band_meV": [2, 0, -40], "mean_distance_from_Ti_to_its_7_nearest_O_Å": [2.019, 2.021, 2.023], "mean_distance_from_O_to_its_1_nearest_O_Å": [1.429, 1.428, 1.429]}, "charge_-1": {"direction": ["[1 1 0]", null, "[1 -1 0]"], "change_in_formation_energy_meV": [-54, 0, -70], "mean_distance_from_Ti_to_its_2_nearest_O_Å": [1.818, 1.818, 1.816], "mean_distance_from_O_to_its_1_nearest_Ti_Å": [1.818, 1.818, 1.816]}, "(+2/+1)_above_the_valence_band_eV": [0.473, 0.49, 0.51], "(+1/-1)_above_the_valence_band_eV": [2.175, 2.194, 2.167]}}, "run_times": ["HSE06 relaxation and search for lower states of the perfect supercell, in the DFT code (160 atoms): 33 s on one H200.", "HSE06 relaxation and search for lower states, in the DFT code, 3 runs (161 atoms): 40 to 65 s each on one H100.", "HSE06 relaxations and searches for lower states under strain of the perfect supercell, in the DFT code (160 atoms): 53 s on one H100.", "HSE06 relaxations and searches for lower states under strain of the perfect supercell, in the DFT code, 7 runs (160 atoms): 62 to 116 s each on one H200.", "HSE06 relaxations and searches for lower states under strain, in the DFT code, 3 runs (161 atoms): 229 to 317 s each on one H100.", "DD-r²SCAN relaxation and search for lower states of the perfect supercell, in the DFT code (160 atoms): 50 s on one H100.", "DD-r²SCAN relaxation and search for lower states, in the DFT code, 3 runs (161 atoms): 48 to 63 s each on one H100.", "r²SCAN relaxation and search for lower states of the perfect supercell, in the DFT code (160 atoms): 91 s on 16 vCPUs (AMD EPYC).", "r²SCAN relaxation and search for lower states, in the DFT code, 3 runs (161 atoms): 182 to 259 s each on 16 vCPUs (AMD EPYC, Intel Xeon)."]}